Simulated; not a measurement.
{"material": "Pnma CuSbS₂(001) on Pm-3m SrZrO₃(100)", "family": "junctions of semiconductors and insulators", "design": {"substrate": "SrZrO3 Pm-3m", "film": "CuSbS2", "fit": 1}, "method": "One abrupt interface between two stoichiometric slabs in vacuum, at 0 K, with the film strained to the substrate. Indices are on the axes of each space group's standard setting. Each crystal was relaxed beforehand in r²SCAN+rVV10 in VASP. The learned potential PET-MAD ranked its faces and endings, and with D3 chose the arrangement, and but for magnetic metals and some other magnets set the film's thinning and inner displacements and each slab's far face, which DFT holds as they are. r²SCAN+rVV10 in our DFT code (PAW, 480 eV, dipole correction) relaxed up to 6 Å on each side of the interface, and the same atoms of each slab alone, for up to three pairs of endings. The values are those of the pair with the highest work of separation less the cost of its two cuts, which is the potential's less what the bare slabs gain in DFT. Band edges are those of the unstrained bulk crystals in HSE06, plus any spin–orbit shift from r²SCAN in VASP, lined up by the atoms' potentials in each slab's middle, and followed to the interface along any field there.", "check_against_measurements": {"summary": "The valence offsets were compared with published measurements on 103 pairs, whatever face was measured, and the conduction offsets on 40, many of them derived from measured gaps. They were 0.91 and 0.93 eV off (root mean square). Half of the valence offsets were within 0.38 eV, but 19 missed by over 1 eV, and the worst by 3.9 eV. Sorted afterwards, those with a face that is said to be made neutral by a partly filled plane, or with a warning of a field, did no better than predicting no change, and those with a gap of over 6 eV were about 1.2 eV off. The work and the dipole are unchecked. About a fifth of the library was added after this comparison: most of its magnets, ordered alloys and semimetals, every crystal of over 24 atoms, and those with Pr, Nd or a noble gas.", "properties": {"valence offset": {"bar": "missed, with a mean error in a change of 0.92 eV, against a bar of 0.35 and 1.76 for predicting no change", "least_change_taken_as_resolved": "0.95 eV"}, "conduction offset": {"bar": "missed, with a mean error in a change of 0.70 eV, against a bar of 0.35 and 1.42 for predicting no change", "least_change_taken_as_resolved": "0.95 eV"}}}, "warnings": ["Nothing tests how far the two crystals would react in time, or whether this interface could be grown. Other faces, endings or oxygen contents can give very different values."], "substrate": {"formula": "SrZrO3", "space_group": "Pm-3m", "lattice_lengths_A": [4.14, 4.14, 4.14], "face": "(100)", "cells_in_the_ending": 1, "outer_planes_before_relaxing": "ZrO₂, SrO at 2.1 Å", "on_the_relaxed_bare_face": "each element's outermost atom lies at a depth of 0.0 Å for O, 0.3 Å for Zr and 2.1 Å for Sr", "hse06_gap_eV": 4.85, "r2scan_rvv10_gap_without_spin_orbit_coupling_eV": 3.9, "spin_orbit_coupling_included": true, "bare_ionisation_energy_eV": 5.91, "bare_electron_affinity_eV": 1.06}, "film": {"formula": "CuSbS2", "space_group": "Pnma", "lattice_lengths_A": [6.042, 3.769, 14.415], "face": "(001)", "cells_in_the_ending": 1, "outer_planes_before_relaxing": "CuS, S at 1.2 Å, Sb at 1.7 Å", "on_the_relaxed_bare_face": "each element's outermost atom lies at a depth of 0.0 Å for S, 0.7 Å for Cu and 1.6 Å for Sb", "note": "The lattice lengths are the unstrained crystal's, and the bare levels the strained film's.", "hse06_gap_eV": 1.64, "r2scan_rvv10_gap_without_spin_orbit_coupling_eV": 1.0, "spin_orbit_coupling_included": true, "bare_ionisation_energy_eV": 5.88, "bare_electron_affinity_eV": 4.24}, "fit": "3 cells of CuSbS₂(001) on 4 of SrZrO₃(100), with [100] along [011], in 68.6 Å² and 196 atoms; the film is strained by +3.6% and −3.1% in the plane and −0.8% along its normal", "values": {"valence_offset_eV": 1.13, "conduction_offset_eV": -2.08, "work_of_separation_J_per_m2": 0.78, "shortest_distance_across_A": 1.96, "interface_dipole_eV": 1.1, "alignment": "straddling (type I), with the lower conduction edge in CuSbS₂ and the higher valence edge in CuSbS₂"}, "standard_errors": {"valence_offset_eV": 0.67, "conduction_offset_eV": 0.67, "interface_dipole_eV": 0.24, "shortest_distance_across_A": 0.08}, "definitions": {"valence_offset_eV": "The film's valence edge less the substrate's.", "conduction_offset_eV": "The film's conduction edge less the substrate's.", "work_of_separation_J_per_m2": "The energy to part the interface into two relaxed slabs, with the film still strained.", "shortest_distance_across_A": "The shortest distance between an atom of the substrate and one of the film.", "interface_dipole_eV": "How far joining raises the film's levels against the substrate's, from where a common vacuum level puts them.", "standard_errors": "Rough allowances for tied endings, a field in a slab, charge in r²SCAN's bands or a semimetal's gap on the k-mesh. They aren't statistical, and leave out the method's own error."}, "search": ["the learned potential PET-MAD, with D3's dispersion, relaxed 32 placings of 4 pairs of endings, and has a work of separation of 0.82 J/m² for this one", "SrZrO₃ ends, before relaxing and in one cell of its face, in ZrO₂, SrO at 2.1 Å", "CuSbS₂ ends, before relaxing and in one cell of its face, in CuS, S at 1.2 Å, Sb at 1.7 Å"], "other_endings": ["in the same DFT with CuSbS₂ ending in Sb, S at 0.5 Å, CuS at 1.6 Å, which ranks 0.02 J/m² behind: valence offset +2.48 eV, conduction offset −0.73 eV, dipole +1.57 eV and work of separation 0.78 J/m², with a bare ionisation energy of 5.00 eV for CuSbS₂ and Sb–O nearest across (its joined cell's furthest atom, of O, moved 0.50 Å)", "in the same DFT with SrZrO₃ ending in SrO, ZrO₂ at 2.1 Å, which ranks 0.11 J/m² behind: valence offset +0.38 eV, conduction offset −2.83 eV, dipole +1.17 eV and work of separation 0.63 J/m², with a bare ionisation energy of 5.09 eV for SrZrO₃ and Cu–O nearest across (its joined cell's furthest atom, of Cu, moved 0.84 Å)", "another pair of endings ties with the first, in this ranking or in the potential's alone, so its values could have come first"], "bonding": "shortest distance across 1.96 Å (Cu–O, the film's atom first); contacts within 1.17 times their covalent radii and 0.7 Å of both atoms' shortest: Cu–O 2.9 per nm² at 1.96–1.97 Å, S–Zr 4.4 per nm² at 2.91–3.00 Å, Cu–Zr 1.5 per nm² at 3.35 Å", "structure": {"cell_A": [[4.14, 4.14, 0.0], [-8.28, 8.28, 0.0], [0.0, 0.0, 61.44]], "symbols": "Sr O Zr O O Sr O Zr O O Sr O Zr O O Sr O Zr O O Sr O Zr O O Sr O Zr O O Sr O Zr O O Sr O Zr O O Sr O Zr O O Sr O Zr O O Sr O Zr O O Sr O Zr O O Sr O Zr O O Sr O Zr O O Sr O Zr O O Sr O Zr O O Sr O Zr O O Sr O Zr O O Sr O Zr O O Sr O Zr O O S Cu S Sb Sb S Cu S S Cu S Sb Sb S Cu S S Cu S Sb Sb S Cu S S Cu S Sb Sb S Cu S S Cu S Sb Sb S Cu S S Cu S Sb Sb S Cu S S Cu S Sb Sb S Cu S S Cu S Sb Sb S Cu S S Cu S Sb Sb S Cu S S Cu S Sb Sb S Cu S S Cu S Sb Sb S Cu S S Cu S Sb Sb S Cu S", "substrate_atoms": 100, "positions_from_the_learned_potential_A": [[-4.13, 4.15, 7.29], [-2.09, 6.19, 6.98], [-2.07, 6.21, 9.0], [-4.14, 6.2, 9.06], [-2.07, 4.14, 9.06], [-0.0, 8.28, 11.19], [-2.07, 6.21, 11.13], [-2.07, 6.21, 13.19], [-4.14, 6.21, 13.19], [-2.07, 4.14, 13.19], [-4.14, 4.14, 15.26], [-2.07, 6.21, 15.26], [-2.07, 6.21, 17.33], [-4.14, 6.21, 17.33], [-2.07, 4.14, 17.33], [-4.14, 4.14, 19.4], [-2.07, 6.21, 19.4], [-2.09, 6.2, 21.46], [-4.15, 5.74, 21.36], [-1.61, 4.14, 21.29], [-4.17, 4.21, 23.61], [-2.23, 5.89, 23.52], [-2.07, 6.22, 25.49], [-4.14, 6.26, 25.48], [-2.16, 4.14, 25.82], [-4.13, 8.29, 7.29], [-2.09, 10.33, 6.98], [-2.07, 10.35, 9.0], [-4.14, 10.34, 9.06], [-2.07, 8.28, 9.06], [-4.14, 8.28, 11.19], [-2.07, 10.35, 11.13], [-2.07, 10.35, 13.19], [-4.14, 10.35, 13.19], [-2.07, 8.28, 13.19], [-4.14, 8.28, 15.26], [-2.07, 10.35, 15.26], [-2.07, 10.35, 17.33], [-4.14, 10.35, 17.33], [-2.07, 8.28, 17.33], [-4.14, 8.28, 19.4], [-2.07, 10.35, 19.4], [-6.2, 6.22, 21.46], [-4.15, 10.78, 21.52], [-2.5, 8.26, 21.52], [-4.19, 8.26, 23.67], [-6.06, 6.33, 23.5], [-6.21, 6.23, 25.5], [-4.17, 10.37, 25.19], [-2.04, 8.26, 25.2], [-8.27, 8.29, 7.29], [2.05, 2.05, 6.98], [-6.21, 10.35, 9.0], [-0.0, 2.06, 9.06], [-6.21, 8.28, 9.06], [-4.14, 12.42, 11.19], [-6.21, 10.35, 11.13], [2.07, 2.07, 13.19], [0.0, 2.07, 13.19], [-6.21, 8.28, 13.19], [0.0, 0.0, 15.26], [2.07, 2.07, 15.26], [2.07, 2.07, 17.33], [0.0, 2.07, 17.33], [-6.21, 8.28, 17.33], [0.0, 0.0, 19.4], [2.07, 2.07, 19.4], [-6.22, 10.33, 21.46], [-0.0, 1.62, 21.31], [-5.75, 8.28, 21.39], [-8.24, 8.28, 23.59], [1.76, 1.91, 23.51], [2.06, 2.09, 25.48], [-0.01, 2.0, 25.83], [-6.21, 8.29, 25.46], [0.01, 4.15, 7.29], [2.05, 6.19, 6.98], [2.07, 6.21, 9.0], [-0.0, 6.2, 9.06], [2.07, 4.14, 9.06], [-0.0, 4.14, 11.19], [2.07, 6.21, 11.13], [2.07, 6.21, 13.19], [0.0, 6.21, 13.19], [2.07, 4.14, 13.19], [0.0, 4.14, 15.26], [2.07, 6.21, 15.26], [2.07, 6.21, 17.33], [0.0, 6.21, 17.33], [2.07, 4.14, 17.33], [0.0, 4.14, 19.4], [2.07, 6.21, 19.4], [-2.04, 2.1, 21.44], [0.01, 6.61, 21.56], [1.66, 4.16, 21.51], [-0.0, 4.19, 23.47], [-1.73, 2.38, 23.52], [2.03, 6.18, 25.42], [0.02, 6.18, 25.02], [2.05, 4.16, 25.01], [-5.11, 7.32, 54.46], [-3.62, 8.8, 53.79], [-4.35, 10.83, 53.4], [-6.82, 8.37, 52.86], [-3.67, 8.78, 50.87], [-6.12, 6.31, 50.41], [-7.04, 8.14, 49.39], [-5.45, 9.75, 49.31], [-7.53, 7.68, 47.2], [-4.97, 10.21, 47.12], [-4.06, 8.36, 46.08], [-5.78, 6.7, 45.59], [-4.8, 10.31, 43.78], [-6.5, 8.64, 43.29], [-5.6, 6.79, 42.25], [-3.05, 9.32, 42.16], [-5.12, 7.25, 40.06], [-3.54, 8.86, 39.98], [-4.44, 10.71, 38.94], [-6.86, 8.23, 38.44], [-3.71, 8.77, 36.63], [-6.14, 6.29, 36.14], [-7.04, 8.14, 35.1], [-5.45, 9.75, 35.02], [-7.53, 7.68, 32.91], [-4.97, 10.21, 32.83], [-4.07, 8.36, 31.84], [-5.77, 6.68, 31.41], [-4.84, 10.41, 29.58], [-6.55, 8.82, 28.87], [-5.64, 6.78, 28.67], [-3.04, 9.39, 28.01], [0.41, 1.8, 54.46], [1.9, 3.28, 53.79], [1.17, 5.31, 53.4], [-1.3, 2.85, 52.86], [1.85, 3.26, 50.87], [-0.6, 0.79, 50.41], [-1.52, 2.62, 49.39], [0.07, 4.23, 49.31], [-2.01, 2.16, 47.2], [0.55, 4.69, 47.12], [1.46, 2.84, 46.08], [-0.26, 1.18, 45.59], [0.72, 4.79, 43.78], [-0.99, 3.12, 43.29], [-0.08, 1.27, 42.25], [2.47, 3.8, 42.16], [0.4, 1.73, 40.06], [1.98, 3.34, 39.98], [1.08, 5.19, 38.94], [-1.34, 2.71, 38.44], [1.81, 3.25, 36.63], [-0.62, 0.77, 36.14], [-1.52, 2.62, 35.1], [0.07, 4.23, 35.02], [-2.01, 2.16, 32.91], [0.55, 4.69, 32.83], [1.45, 2.84, 31.82], [-0.26, 1.18, 31.26], [0.64, 4.79, 29.52], [-1.05, 3.1, 29.03], [-0.18, 1.34, 27.71], [2.45, 3.8, 27.92], [-2.35, 4.56, 54.46], [-0.86, 6.04, 53.79], [-1.59, 8.07, 53.4], [-4.06, 5.61, 52.86], [-0.91, 6.02, 50.87], [-3.36, 3.55, 50.41], [-4.28, 5.38, 49.39], [-2.69, 6.99, 49.31], [-4.77, 4.92, 47.2], [-2.21, 7.45, 47.12], [-1.3, 5.6, 46.08], [-3.02, 3.94, 45.59], [-2.04, 7.55, 43.78], [-3.75, 5.88, 43.29], [-2.84, 4.03, 42.25], [-0.29, 6.56, 42.16], [-2.36, 4.49, 40.06], [-0.78, 6.1, 39.98], [-1.68, 7.95, 38.94], [-4.1, 5.47, 38.44], [-0.95, 6.01, 36.63], [-3.38, 3.53, 36.14], [-4.28, 5.38, 35.1], [-2.69, 6.99, 35.02], [-4.77, 4.92, 32.91], [-2.21, 7.45, 32.83], [-1.3, 5.59, 31.82], [-2.99, 3.92, 31.26], [-2.02, 7.59, 29.58], [-3.6, 5.87, 28.88], [-2.81, 3.97, 27.71], [-0.36, 6.61, 27.92]], "relaxed_positions_A": [[-4.13, 4.15, 7.29], [-2.09, 6.19, 6.98], [-2.07, 6.21, 9.0], [-4.14, 6.2, 9.06], [-2.07, 4.14, 9.06], [0.0, 8.28, 11.19], [-2.07, 6.21, 11.13], [-2.07, 6.21, 13.19], [-4.14, 6.21, 13.19], [-2.07, 4.14, 13.19], [-4.14, 4.14, 15.26], [-2.07, 6.21, 15.26], [-2.07, 6.21, 17.33], [-4.14, 6.21, 17.33], [-2.07, 4.14, 17.33], [-4.14, 4.14, 19.4], [-2.07, 6.21, 19.4], [-2.09, 6.19, 21.45], [-4.14, 5.75, 21.36], [-1.62, 4.14, 21.29], [-4.2, 4.22, 23.57], [-2.23, 5.86, 23.52], [-2.07, 6.22, 25.48], [-4.14, 6.24, 25.51], [-2.15, 4.13, 25.9], [-4.13, 8.29, 7.29], [-2.09, 10.33, 6.98], [-2.07, 10.35, 9.0], [-4.14, 10.34, 9.06], [-2.07, 8.28, 9.06], [-4.14, 8.28, 11.19], [-2.07, 10.35, 11.13], [-2.07, 10.35, 13.19], [-4.14, 10.35, 13.19], [-2.07, 8.28, 13.19], [-4.14, 8.28, 15.26], [-2.07, 10.35, 15.26], [-2.07, 10.35, 17.33], [-4.14, 10.35, 17.33], [-2.07, 8.28, 17.33], [-4.14, 8.28, 19.4], [-2.07, 10.35, 19.4], [-6.2, 6.22, 21.45], [-4.14, 10.75, 21.53], [-2.47, 8.26, 21.55], [-4.19, 8.27, 23.66], [-6.05, 6.33, 23.5], [-6.21, 6.23, 25.49], [-4.18, 10.37, 25.2], [-2.05, 8.25, 25.21], [-8.27, 8.29, 7.29], [2.05, 2.05, 6.98], [-6.21, 10.35, 9.0], [-0.0, 2.06, 9.06], [-6.21, 8.28, 9.06], [-4.14, 12.42, 11.19], [-6.21, 10.35, 11.13], [2.07, 2.07, 13.19], [0.0, 2.07, 13.19], [-6.21, 8.28, 13.19], [0.0, 0.0, 15.26], [2.07, 2.07, 15.26], [2.07, 2.07, 17.33], [0.0, 2.07, 17.33], [-6.21, 8.28, 17.33], [0.0, 0.0, 19.4], [2.07, 2.07, 19.4], [-6.22, 10.33, 21.45], [0.0, 1.63, 21.32], [-5.76, 8.28, 21.4], [-8.24, 8.29, 23.57], [1.74, 1.93, 23.52], [2.06, 2.1, 25.48], [-0.02, 2.0, 25.91], [-6.22, 8.29, 25.48], [0.01, 4.15, 7.29], [2.05, 6.19, 6.98], [2.07, 6.21, 9.0], [-0.0, 6.2, 9.06], [2.07, 4.14, 9.06], [0.0, 4.14, 11.19], [2.07, 6.21, 11.13], [2.07, 6.21, 13.19], [0.0, 6.21, 13.19], [2.07, 4.14, 13.19], [0.0, 4.14, 15.26], [2.07, 6.21, 15.26], [2.07, 6.21, 17.33], [0.0, 6.21, 17.33], [2.07, 4.14, 17.33], [0.0, 4.14, 19.4], [2.07, 6.21, 19.4], [-2.03, 2.1, 21.43], [0.01, 6.58, 21.59], [1.69, 4.15, 21.52], [0.0, 4.22, 23.44], [-1.7, 2.39, 23.52], [2.04, 6.2, 25.41], [0.02, 6.2, 25.04], [2.04, 4.17, 25.04], [-5.09, 7.33, 54.56], [-3.6, 8.82, 53.88], [-4.33, 10.85, 53.49], [-6.8, 8.38, 52.95], [-3.65, 8.79, 50.97], [-6.1, 6.32, 50.5], [-7.02, 8.15, 49.48], [-5.43, 9.76, 49.4], [-7.51, 7.7, 47.3], [-4.95, 10.22, 47.21], [-4.04, 8.37, 46.17], [-5.76, 6.72, 45.68], [-4.78, 10.32, 43.87], [-6.49, 8.66, 43.38], [-5.59, 6.8, 42.34], [-3.03, 9.33, 42.26], [-5.1, 7.26, 40.15], [-3.52, 8.87, 40.07], [-4.42, 10.73, 39.03], [-6.84, 8.24, 38.53], [-3.69, 8.78, 36.72], [-6.12, 6.3, 36.23], [-7.02, 8.15, 35.19], [-5.43, 9.76, 35.11], [-7.51, 7.7, 33.0], [-4.95, 10.22, 32.92], [-4.05, 8.37, 31.91], [-5.76, 6.69, 31.49], [-4.85, 10.39, 29.62], [-6.59, 8.79, 28.97], [-5.68, 6.75, 28.76], [-3.06, 9.37, 28.04], [0.43, 1.81, 54.56], [1.92, 3.3, 53.88], [1.19, 5.33, 53.49], [-1.28, 2.86, 52.95], [1.87, 3.27, 50.97], [-0.58, 0.8, 50.5], [-1.5, 2.63, 49.48], [0.09, 4.24, 49.4], [-1.99, 2.18, 47.3], [0.57, 4.7, 47.21], [1.48, 2.85, 46.17], [-0.24, 1.2, 45.68], [0.74, 4.8, 43.87], [-0.97, 3.14, 43.38], [-0.07, 1.28, 42.34], [2.49, 3.81, 42.26], [0.42, 1.74, 40.15], [2.0, 3.35, 40.07], [1.1, 5.21, 39.03], [-1.32, 2.72, 38.53], [1.83, 3.26, 36.72], [-0.6, 0.78, 36.23], [-1.5, 2.63, 35.19], [0.09, 4.24, 35.11], [-1.99, 2.18, 33.0], [0.57, 4.7, 32.92], [1.47, 2.85, 31.89], [-0.24, 1.2, 31.33], [0.62, 4.77, 29.54], [-1.06, 3.09, 29.1], [-0.12, 1.25, 27.72], [2.45, 3.76, 27.95], [-2.33, 4.57, 54.56], [-0.84, 6.06, 53.88], [-1.57, 8.09, 53.49], [-4.04, 5.62, 52.95], [-0.89, 6.03, 50.97], [-3.34, 3.56, 50.5], [-4.26, 5.39, 49.48], [-2.67, 7.0, 49.4], [-4.75, 4.94, 47.3], [-2.19, 7.46, 47.21], [-1.28, 5.61, 46.17], [-3.0, 3.96, 45.68], [-2.02, 7.56, 43.87], [-3.73, 5.9, 43.38], [-2.83, 4.04, 42.34], [-0.27, 6.57, 42.26], [-2.34, 4.5, 40.15], [-0.76, 6.11, 40.07], [-1.66, 7.97, 39.03], [-4.08, 5.48, 38.53], [-0.93, 6.02, 36.72], [-3.36, 3.54, 36.23], [-4.26, 5.39, 35.19], [-2.67, 7.0, 35.11], [-4.75, 4.94, 33.0], [-2.19, 7.46, 32.92], [-1.29, 5.61, 31.89], [-2.96, 3.93, 31.33], [-2.04, 7.58, 29.62], [-3.64, 5.84, 28.97], [-2.9, 4.04, 27.72], [-0.39, 6.6, 27.94]], "largest_force_eV_per_A": 0.017}, "run_times": ["structure search with the learned potential PET-MAD and D3 (196 atoms): 331 s on 16 vCPUs (Intel Xeon).", "r²SCAN+rVV10 potentials and edges of a bulk crystal in our DFT code, 2 runs (5 to 16 atoms): 4 to 7 s each on 16 vCPUs (AMD EPYC).", "HSE06 band edges of a bulk crystal in our DFT code, 2 runs (5 to 16 atoms): 7 to 11 s each on 16 vCPUs (AMD EPYC).", "r²SCAN+rVV10 relaxation of a slab in our DFT code, 7 runs (96 to 196 atoms): 84 to 2,041 s each on 16 vCPUs (AMD EPYC, Intel Xeon).", "r²SCAN+rVV10 single point of a slab in our DFT code, 7 runs (96 to 196 atoms): 53 to 606 s each on 16 vCPUs (AMD EPYC, Intel Xeon)."]}